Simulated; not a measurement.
{"formula": "Hf2I3Br3", "space_group": "P-62m", "property": "Bader charges", "method": {"name": "r²SCAN+rVV10, with Bader's analysis of the density", "program": "our DFT code", "known_error": "In our tests on over 100 crystals, our DFT code's and VASP's mean charges of an element differed by 0.01 e in the median, and by about 0.3 e at most, in perchlorates, where our DFT code's match a calculation with all the electrons."}, "notes": ["A Bader charge is not an oxidation state: in a salt it's usually smaller, and in an alloy it also counts how the atoms share the space.", "Our own script averages the atoms' charges, and gives any maximum of the density on a bond between two like atoms of a non-metal or metalloid to those atoms.", "The values leave out spin–orbit coupling."], "caution": "The crystal's structure or ground state is in some doubt; see the notes after the results.", "values": {"mean_charges_e": {"Hf": 1.76, "I": -0.53, "Br": -0.65}, "mean_basin_volumes_Å3": {"Hf": 14.4, "I": 44.6, "Br": 38.0}}, "structure": {"cell": {"a": 7.158, "c": 6.3}, "sites": [["Hf", "2e", 0, 0, 0.241], ["I", "3f", 0.3379, 0, 0], ["Br", "3g", 0.6993, 0, 0.5]], "relaxed_in": "r²SCAN+rVV10", "starting_structure": "a guess, made by putting other elements into another crystal's structure, and relaxing or resizing it with learned potentials"}, "ground_state": {"method": "r²SCAN+rVV10", "program": "our DFT code", "energy_above_hull_meV_per_atom": 9, "magnetic_order": "none"}, "notes_on_the_results": {"notes": ["The remaining notes are on the crystal's structure and ground state.", "In r²SCAN+rVV10, a gap as narrow as this crystal's is often half the real one, or less."]}, "run_times": {"this_property": ["Our DFT code, r²SCAN+rVV10 single point with Bader charges (8 atoms, 392 k-points): 52 s on 4 vCPUs (Intel Xeon)."]}}